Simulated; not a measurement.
{"formula": "CrRh4Zn3", "space_group": "P4/mmm", "property": "plasma frequency and Fermi velocity", "method": {"name": "r²SCAN", "program": "The DFT code and BoltzTraP2 26.3.1", "known_error": "In our tests on 28 metals, its plasma frequencies missed the measured ones by 13% in the median and were mostly too high, most of all in the magnets Fe and FeSn, at 1.7 and 2.6 times the measured."}, "notes": ["BoltzTraP2 interpolated the bands from 625 irreducible k-points. The sums over the Fermi surface are at 300 K, without spin–orbit coupling. The plasma frequency is Drude's, unscreened. All electrons are taken to have one mean free path λ, which isn't calculated. Correlations that make electrons heavier are left out.", "These are the figures of the magnetic order that is given, and can change much with that order.", "The remaining notes are on the crystal's structure and ground state.", "r²SCAN can give a metal moments that are too large, or that the real one lacks, and can choose the wrong order."], "structure": {"cell": {"a": 4.215, "c": 5.998}, "sites": [["Cr", "1a", 0, 0, 0], ["Rh", "4i", 0, 0.5, 0.2488], ["Zn", "1b", 0, 0, 0.5], ["Zn", "1c", 0.5, 0.5, 0], ["Zn", "1d", 0.5, 0.5, 0.5]], "relaxed_in": "r²SCAN", "starting_structure": "a guess, made by putting other elements into another crystal's structure, and relaxing or resizing it with learned potentials"}, "values": {"plasma_frequency_eV": 4.01, "rms_fermi_velocity_1e5_m_per_s": 4.7, "resistivity_times_mean_free_path_1e-16_ohm_m2": 15.0, "lowest_plasma_frequency_eV": 3.98, "highest_plasma_frequency_eV": 4.03, "resistivity_times_mean_free_path_along_best_axis_1e-16_ohm_m2": 14.7, "resistivity_times_mean_free_path_along_worst_axis_1e-16_ohm_m2": 15.2}, "ground_state": {"method": "r²SCAN", "program": "dft", "energy_above_hull_meV_per_atom": 0, "magnetic_order": "antiferromagnetic"}, "notes_on_the_results": {"notes": ["The plasma frequency is 4.03 eV in the ab plane and 3.98 along c, with a root mean square of 4.01. On their own k-mesh, these sums have 0.37 states per eV and atom at the Fermi level.", "The resistivity times λ is 15.2 × 10⁻¹⁶ Ω m² in the ab plane and 14.7 along c, with a harmonic mean of 15.0."]}, "run_times": {"this_property": ["r²SCAN single point with band energies, 8 runs (16 atoms, 432 k-points, spin-polarised): from 25 s (bands at 46 k-points) to 71 s (bands at 312 k-points) on 16 vCPUs (AMD EPYC), summing to 7.3 min.", "BoltzTraP2, band interpolation and Boltzmann transport, 4 runs (16 atoms, 22 bands): from 5 s (278 irreducible k-points) to 10 s (625 irreducible k-points) on 4 vCPUs (AMD EPYC), summing to 28 s.", "Together these used 2.0 vCPU-hours."]}}